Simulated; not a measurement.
{"subject": "Segregation of H to the Σ3 (112)[1-10] symmetric tilt boundary of Mo (bcc)", "series": ["Guests at the Σ3 (112)[1-10] symmetric tilt boundary of Mo (bcc), in which the guest changes", "H at the grain boundaries of Mo (bcc), in which the boundary changes", "H at the Σ3 (112)[1-10] symmetric tilt boundary of bcc metals, in which the host changes"], "method": "Plane-wave PAW r²SCAN, at a cutoff of 510 eV, with no spin–orbit coupling, zero-point energy or entropy. The periodic cell has 120 sites and one guest for every 0.73 nm² of the boundary, 8.9 Å from its images. Its size is fixed, and its second boundary, whose atoms are held, is 12.9 Å away. The learned potential PET-MAD proposed forms at the boundary from 42 starts. r²SCAN relaxed 7 of those forms, mostly the likeliest to be lowest. The perfect crystal, in a cell of 128 sites, was searched likewise. The starts had the guest both on sites and in holes, and an atom that it replaces goes to the perfect crystal. A guest beside a vacancy wasn't tried, and a large one may lie lower there. Relaxations ran to 0.015 eV/Å, looser than the program's default, on 6 k-points with a Gaussian smearing of 0.25 eV. Each energy is a single point on 30 k-points, at a smearing of 0.15 eV, with a search for lower electronic states, extrapolated to no smearing. In those the program solves a few k-points and interpolates to the rest, which isn't its default, and the search's trials take a coarser mesh. The other cells' meshes are about as dense. The other methods are such single points on r²SCAN's lowest structures, scaled to their own volume of Mo: PBEsol (480 eV, lengths × 0.9932) and RPBE (480 eV, lengths × 1.008). Neighbours are an element's atoms up to 1.25 times as far as its nearest. A segregation energy is a form's energy less that of the guest's lowest form in the perfect crystal, so a negative one means that the boundary binds it. Whether the guest would dissolve or precipitate isn't tested.", "known_errors": "In our tests on 14 cases in metals, twice the area moved the lowest segregation energy by 0.04 eV on average (6% of the mean size, and at most 0.20 eV), and the change in the work of separation by 0.05 eV on average (5% of the mean size, and at most 0.39 eV). Harder searches on other potentials found a form over 0.05 eV lower, in the bulk or at the boundary, in none of 40 random cases, and on the faces in 1 of 40.", "lab_check": "This sort missed its lab check, of segregation energies in metals. Differences between guests' enthalpies in one metal were off by 0.43 eV, or 139% of their measured size. The median of three of our higher-energy boundaries stood for a polycrystal. Ours is the lowest site's energy at 0 K, while a measurement is made hot, and averages over many sites.", "clean_boundary": {"method": "r²SCAN", "crystal": "bcc", "sigma": 3, "disorientation_deg": 60.0, "energy_J_m2": 0.627, "excess_volume_A": 0.07, "work_of_separation_J_m2": 5.64, "roomiest_hole_radius_A": 1.95, "roomiest_hole_radius_in_the_bulk_A": 1.76, "repeat_in_coincidence_cells": 1, "found_by": "A search of 3,682 trials on interatomic potentials, ranked by the learned PET-MAD, varied the grains' slide, the boundary's number of atoms and its repeat, at the crystal's composition. r²SCAN relaxed the lowest candidates, and this is the lowest of those that ended soundly, or the simplest that ties with it."}, "in_the_perfect_crystal": [{"form": "interstitial", "r²SCAN": {"nearest_site_of_the_clean_cell_A": 1.76, "guest_to_neighbours_A": {"Mo": [1.83, 1.83, 1.83, 1.83]}, "guest_Voronoi_volume_A3": 8.8, "largest_move_of_the_host_A": 0.07, "guest_Bader_charge_e": -0.56}}], "at_the_boundary": [{"form": "interstitial, on the plane", "such_places_per_nm2": 8.22, "r²SCAN": {"nearest_site_of_the_clean_cell_A": 1.9, "guest_to_neighbours_A": {"Mo": [1.96, 1.96, 2.01, 2.01, 2.06]}, "guest_Voronoi_volume_A3": 8.9, "largest_move_of_the_host_A": 0.06, "guest_Bader_charge_e": -0.49, "segregation_energy_eV": -0.56}}, {"form": "interstitial, on the plane", "such_places_per_nm2": 16.45, "r²SCAN": {"nearest_site_of_the_clean_cell_A": 1.76, "guest_to_neighbours_A": {"Mo": [1.85, 1.85, 1.85, 1.88]}, "guest_Voronoi_volume_A3": 9.3, "largest_move_of_the_host_A": 0.09, "guest_Bader_charge_e": -0.55, "segregation_energy_eV": -0.33}}, {"form": "interstitial, 1.0 Å from the plane", "such_places_per_nm2": 32.9, "r²SCAN": {"nearest_site_of_the_clean_cell_A": 1.74, "guest_to_neighbours_A": {"Mo": [1.84, 1.85, 1.85, 1.86]}, "guest_Voronoi_volume_A3": 9.0, "largest_move_of_the_host_A": 0.1, "guest_Bader_charge_e": -0.55, "segregation_energy_eV": -0.24}}, {"form": "interstitial, 1.3 Å from the plane", "such_places_per_nm2": 32.9, "r²SCAN": {"nearest_site_of_the_clean_cell_A": 1.74, "guest_to_neighbours_A": {"Mo": [1.82, 1.84, 1.85, 1.86]}, "guest_Voronoi_volume_A3": 9.1, "largest_move_of_the_host_A": 0.09, "guest_Bader_charge_e": -0.55, "segregation_energy_eV": -0.21}}, {"form": "interstitial, 1.6 Å from the plane", "such_places_per_nm2": 32.9, "r²SCAN": {"nearest_site_of_the_clean_cell_A": 1.73, "guest_to_neighbours_A": {"Mo": [1.82, 1.83, 1.86, 1.87]}, "guest_Voronoi_volume_A3": 8.9, "largest_move_of_the_host_A": 0.1, "guest_Bader_charge_e": -0.55, "segregation_energy_eV": -0.19}}, {"form": "interstitial, 4.2 Å from the plane", "such_places_per_nm2": 32.9, "r²SCAN": {"nearest_site_of_the_clean_cell_A": 1.75, "guest_to_neighbours_A": {"Mo": [1.83, 1.83, 1.84, 1.84]}, "guest_Voronoi_volume_A3": 8.8, "largest_move_of_the_host_A": 0.08, "guest_Bader_charge_e": -0.56, "segregation_energy_eV": -0.04}}], "lowest_form": {"segregation_energy_eV": {"r²SCAN": -0.56, "PBEsol": -0.59, "RPBE": -0.52}, "agreement": "The methods agree on the sign. In r²SCAN, PBEsol and RPBE the boundary binds the guest. They span 0.07 eV, or 12% of the largest."}, "cohesion": {"method": "The cell is parted at the weakest cut that was found for the clean boundary (others may be as weak) by 13 Å of vacuum, with a dipole correction, and relaxed. The change in the work of separation is the guest's energy on the faces less that in its lowest form at the boundary (Rice and Wang's measure), so a positive one strengthens it and a negative one embrittles it. This is ideal brittle parting, with no plasticity, and it matters only as far as the guest gathers there. r²SCAN relaxed 3 of the potential's forms on the faces.", "lab_check": "This sort passed its lab check, of the sign of a guest's effect on cohesion in metals. Most of those measurements are loose, and the size of the change is unchecked.", "with_the_guest_in_its_lowest_form_on_or_just_under_either_face": {"form": "added, 1.4 Å beyond the outermost plane of a face", "r²SCAN": {"guest_to_neighbours_A": {"Mo": [1.89, 1.89]}, "largest_move_of_the_host_A": 0.06, "guest_Bader_charge_e": -0.5, "change_in_work_function_eV": 0.15, "segregation_energy_eV": -1.47}, "change_in_work_of_separation_eV_per_guest": {"r²SCAN": -0.9, "PBEsol": -0.76, "RPBE": -0.87}, "at_this_coverage": {"r²SCAN": {"J_m2": -0.2, "percent_of_the_clean_work": -3.5}}, "agreement": "The methods agree on the sign. In r²SCAN, PBEsol and RPBE it lowers the work of separation of the boundary. They span 0.14 eV, or 16% of the largest."}, "with_the_guest_left_where_that_cut_finds_it": "the same form"}, "structure": {"about": "The lowest form at the boundary, relaxed in r²SCAN, in Å, from the guest outwards. The boundary is normal to z.", "cell": [[8.912, 0.0, 0.0], [4.456, 8.186, 0.0], [0.0, 0.0, 25.87]], "atoms": "H 0.00 0.00 0.00; Mo 0.21 1.36 1.39; Mo 0.21 1.36 -1.39; Mo 0.21 -1.44 -1.38; Mo 0.21 -1.44 1.38; Mo -2.03 0.38 0.00; Mo 2.44 0.39 0.00; Mo -2.03 -2.36 0.00; Mo -2.02 -0.51 -2.62; Mo -2.02 -0.51 2.62; Mo 2.44 -2.34 0.00; Mo 2.44 -0.51 -2.61; Mo 2.44 -0.51 2.62; Mo -2.02 3.12 0.00; Mo 0.21 0.41 -3.91; Mo 0.21 0.41 3.91; Mo 2.43 3.12 0.00; Mo -2.02 2.22 -2.62; Mo -2.02 2.22 2.62; Mo 2.44 2.22 2.62; Mo 2.44 2.22 -2.62; Mo 0.21 4.05 1.36; Mo 0.21 4.06 -1.36; Mo 0.21 -2.32 -3.91; Mo 0.21 -2.32 3.91; Mo -2.02 -3.24 -2.61; Mo -2.02 -3.24 2.62; Mo -4.25 -1.41 -1.36; Mo -4.25 -1.42 1.36; Mo 2.44 -3.24 -2.61; Mo 2.44 -3.24 2.62; Mo 0.21 3.14 3.91; Mo 0.21 3.15 -3.91; Mo 4.66 1.31 1.36; Mo 4.66 1.32 -1.35; Mo -2.02 1.32 -5.18; Mo -2.02 1.32 5.18; Mo -2.02 -1.41 -5.18; Mo -2.02 -1.41 5.18; Mo 2.44 1.32 -5.18; Mo 2.44 1.31 5.18; Mo 2.44 -1.41 -5.18; Mo 2.44 -1.41 5.18; Mo 4.67 0.41 -3.90; Mo 4.67 0.41 3.90; Mo -4.25 -2.31 -3.90; Mo -4.25 -2.32 3.90; Mo 4.66 4.03 1.36; Mo 4.66 4.04 -1.36; Mo 0.21 -0.50 -6.47; Mo 0.21 -0.51 6.47; Mo 4.67 3.14 3.90; Mo 4.67 3.14 -3.90; Mo 0.21 2.23 -6.47; Mo 0.21 2.22 6.47; Mo -2.02 4.04 5.18; Mo -2.01 4.05 -5.18; Mo 2.44 4.04 5.18; Mo 2.44 4.05 -5.18; Mo 0.21 -3.23 -6.47; Mo 0.21 -3.23 6.47; Mo -4.24 -0.50 -6.47; Mo -4.24 -0.51 6.47; Mo -2.02 0.40 -7.76; Mo -2.02 0.40 7.76; Mo 2.44 0.40 -7.76; Mo 2.44 0.40 7.76; Mo 4.67 2.23 -6.47; Mo 4.67 2.22 6.47; Mo -2.02 -2.33 -7.76; Mo -2.02 -2.33 7.76; Mo -4.24 -3.23 -6.47; Mo -4.24 -3.23 6.47; Mo 2.44 -2.33 -7.76; Mo 2.44 -2.33 7.76; Mo -2.02 3.13 -7.76; Mo -2.02 3.13 7.76; Mo 2.44 3.13 -7.76; Mo 2.44 3.13 7.76; Mo 0.21 1.31 -9.04; Mo 0.21 1.31 9.04; Mo 0.21 -1.42 -9.04; Mo 0.21 -1.42 9.04; Mo 0.21 4.04 -9.04; Mo 0.21 4.04 9.04; Mo -4.24 -1.42 -9.04; Mo -4.24 -1.42 9.04; Mo 4.67 1.31 -9.04; Mo 4.67 1.31 9.04; Mo -2.01 -0.50 -10.32; Mo -2.01 -0.50 10.33; Mo 2.44 -0.50 -10.32; Mo 2.44 -0.50 10.33; Mo -2.01 2.23 -10.32; Mo -2.01 2.23 10.33; Mo 2.44 2.23 -10.32; Mo 2.44 2.23 10.33; Mo 4.67 4.04 -9.04; Mo 4.67 4.04 9.04; Mo -2.01 -3.22 -10.32; Mo -2.01 -3.23 10.33; Mo 2.44 -3.22 -10.32; Mo 2.44 -3.23 10.33; Mo 0.22 0.40 -11.58; Mo 0.22 0.40 11.58; Mo 0.22 -2.32 -11.58; Mo 0.22 -2.32 11.58; Mo 0.21 3.13 -11.58; Mo 0.21 3.13 11.58; Mo 4.67 0.40 -11.58; Mo 4.67 0.40 11.58; Mo -4.24 -2.32 -11.58; Mo -4.24 -2.32 11.58; Mo 4.67 3.13 -11.58; Mo 4.67 3.13 11.58; Mo -2.01 1.33 -12.94; Mo -2.01 -1.40 -12.94; Mo 2.44 1.33 -12.94; Mo 2.44 -1.40 -12.94; Mo -2.01 4.06 -12.94; Mo 2.44 4.06 -12.94"}, "run_times": ["relaxations with the learned potential PET-MAD, which propose the guest's sites, 3 runs (120 to 128 atoms): 63 to 113 s each on 16 vCPUs (AMD EPYC).", "r²SCAN relaxation, 12 runs (120 to 129 atoms): 151 to 820 s each on 8 vCPUs (AMD EPYC, Intel Xeon).", "r²SCAN single point, with a search for lower electronic states, in the DFT code, 7 runs (120 to 129 atoms): 35 to 86 s each on one H200.", "PBEsol stresses of the perfect crystal, for its lattice, in the DFT code (1 atoms): 5 s on 16 vCPUs (AMD EPYC).", "PBEsol single point, with a search for lower electronic states, in the DFT code, 4 runs (120 to 129 atoms): 22 to 36 s each on one H200.", "PBEsol single point, with a search for lower electronic states, in the DFT code (128 atoms): 269 s on 16 vCPUs (AMD EPYC).", "RPBE stresses of the perfect crystal, for its lattice, in the DFT code (1 atoms): 4 s on 16 vCPUs (AMD EPYC).", "RPBE single point, with a search for lower electronic states, in the DFT code, 3 runs (120 to 129 atoms): 21 to 38 s each on one H200.", "RPBE single point, with a search for lower electronic states, in the DFT code (128 atoms): 164 s on 16 vCPUs (AMD EPYC).", "r²SCAN single point, with a search for lower electronic states, in the DFT code, 4 runs (121 atoms): 41 to 44 s each on one H100.", "PBEsol single point, with a search for lower electronic states, in the DFT code (120 atoms): 29 s on one H100.", "RPBE single point, with a search for lower electronic states, in the DFT code, 2 runs (120 to 121 atoms): 25 to 26 s each on one H100.", "r²SCAN relaxation, 3 runs (120 to 121 atoms): 13 to 22 s each on one H200.", "r²SCAN relaxation, 2 runs (120 to 121 atoms): 17 to 18 s each on one H100."]}